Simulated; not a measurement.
{"material": "I4/mmm Pt₂Si(101) on Pnma YF₃(101)", "family": "metals on semiconductors and insulators", "design": {"substrate": "YF3", "film": "Pt2Si", "fit": 1}, "method": "One abrupt interface between two stoichiometric slabs in vacuum, at 0 K, with the film strained to the substrate. Indices are on the axes of each space group's standard setting. Each crystal was relaxed beforehand in r²SCAN+rVV10 in VASP. The learned potential PET-MAD ranked its faces and endings, and with D3 chose the arrangement, and but for magnetic metals and some other magnets set the film's thinning and inner displacements and each slab's far face, which DFT holds as they are. r²SCAN+rVV10 in our DFT code (PAW, 480 eV, dipole correction) relaxed up to 6 Å on each side of the interface, and the same atoms of each slab alone, for up to three pairs of endings. The values are those of the pair with the highest work of separation less the cost of its two cuts, which is the potential's less what the bare slabs gain in DFT. Band edges are those of the unstrained bulk crystals in HSE06, plus any spin–orbit shift from r²SCAN in VASP, lined up by the atoms' potentials in each slab's middle, and followed to the interface along any field there.", "check_against_measurements": {"summary": "The barriers were compared with published measurements on 249 pairs, whatever face was measured and with a pair's two barriers related by its measured gap, and were 0.45 eV off for electrons and 0.53 for holes (root mean square), with the largest misses on wide gaps. Their differences between two substrates under one metal beat predicting none, though for electrons only narrowly without the gaps of over 5 eV, but those between two metals on one substrate didn't: they were 0.44 eV off against 0.38, though 70% of those measured at 0.2 eV or more had the right sign. The works were compared with those of 62 pairs, mostly from liquid drops on ceramics or glass and then raised by 28% (the median by which the solid metals' calculated surface energies exceed their liquids' measured surface tensions), and were 0.76 J/m² too high on average, most of all on nitrides, SiC and diamond, and their differences were worse than predicting none (1.04 against 0.54 J/m²). The dipole is unchecked. Where two metals' barriers were calculated to differ by 0.65 eV or more, the measured difference was typically a third of that, so a ranking of metals is the calculation's, and may not hold in real contacts. The 25 electron barriers that were calculated at 0.6 eV or less, with 1.5 eV or more for holes, were 0.5 eV too low on average. About a fifth of the library was added after this comparison: most of its magnets, ordered alloys and semimetals, every crystal of over 24 atoms, and those with Pr, Nd or a noble gas. Eleven electron barriers with those metals, seven of them Cr's, were then 0.77 eV off, or 0.43 without Cr on BN, which was 2.2 eV too low. Three more were stopped unfinished.", "properties": {"electron barrier": {"bar": "missed, with an error in a change of substrate of 0.63 eV, against a bar of 0.40 and 1.31 for predicting no change", "least_change_taken_as_resolved": "0.65 eV"}, "hole barrier": {"bar": "missed, with an error in a change of substrate of 0.80 eV, against a bar of 0.40 and 1.71 for predicting no change", "least_change_taken_as_resolved": "0.8 eV"}}, "failed": {"a barrier's change between two metals on one substrate": "an error of 0.44 eV, against a bar of 0.40 and 0.38 for predicting no change", "work of separation": "an error in a change of 1.04 J/m², against a bar of 0.45 and 0.54 for predicting no change"}}, "known_limit": "Against measurements of liquid metals on crystals with a gap, this method's works of separation did worse than predicting no change. They are those of ideal, clean faces, and can be many times the measured ones, above all on diamond, SiC and nitrides.", "warnings": ["Nothing tests how far the two crystals would react in time, or whether this interface could be grown. Other faces, endings or oxygen contents can give very different values."], "caution": "Some of these results are doubtful; see the notes after them.", "substrate": {"formula": "YF3", "space_group": "Pnma", "lattice_lengths_A": [6.37, 6.835, 4.34], "face": "(101)", "cells_in_the_ending": 1, "outer_planes_before_relaxing": "F, F at 0.6 Å, F₂ at 1.0 Å, Y at 1.3 Å (the cut goes through a plane of F₂, and leaves it partly filled, with F)", "on_the_relaxed_bare_face": "each element's outermost atom lies at a depth of 0.0 Å for F and 1.3 Å for Y", "hse06_gap_eV": 10.31, "r2scan_rvv10_gap_without_spin_orbit_coupling_eV": 8.72, "spin_orbit_coupling_included": true, "bare_ionisation_energy_eV": 10.91, "bare_electron_affinity_eV": 0.59}, "film": {"formula": "Pt2Si", "space_group": "I4/mmm", "lattice_lengths_A": [3.938, 3.938, 5.954], "face": "(101)", "cells_in_the_ending": 1, "outer_planes_before_relaxing": "Pt, Si at 0.8 Å, Pt at 1.6 Å", "on_the_relaxed_bare_face": "each element's outermost atom lies at a depth of 0.0 Å for Pt and 0.6 Å for Si", "note": "The lattice lengths are the unstrained crystal's, and the bare levels the strained film's.", "bare_work_function_eV": 4.83}, "fit": "4 cells of Pt₂Si(101) on 1 of YF₃(101), with [10-1] along [010], in 52.7 Å² and 144 atoms; the film is strained by −2.1% and −4.3% in the plane and +4.0% along its normal", "values": {"electron_barrier_eV": 3.95, "hole_barrier_eV": 6.36, "work_of_separation_J_per_m2": 0.45, "shortest_distance_across_A": 2.54, "interface_dipole_eV": 0.29}, "standard_errors": {}, "definitions": {"electron_barrier_eV": "The substrate's conduction edge less the Fermi level.", "hole_barrier_eV": "The Fermi level less the substrate's valence edge.", "work_of_separation_J_per_m2": "The energy to part the interface into two relaxed slabs, with the film still strained.", "shortest_distance_across_A": "The shortest distance between an atom of the substrate and one of the film.", "interface_dipole_eV": "How far joining raises the film's levels against the substrate's, from where a common vacuum level puts them."}, "search": ["the learned potential PET-MAD, with D3's dispersion, relaxed 32 placings, and has a work of separation of 0.55 J/m² for this one", "YF₃ ends, before relaxing and in one cell of its face, in F, F at 0.6 Å, F₂ at 1.0 Å, Y at 1.3 Å (the cut goes through a plane of F₂, and leaves it partly filled, with F)", "Pt₂Si ends, before relaxing and in one cell of its face, in Pt, Si at 0.8 Å, Pt at 1.6 Å"], "other_endings": [], "bonding": "shortest distance across 2.54 Å (Pt–F, the film's atom first); contacts within 1.17 times their covalent radii and 0.7 Å of both atoms' shortest: Pt–Y 1.9 per nm² at 3.42 Å", "structure": {"cell_A": [[6.835, 0.0, 0.0], [0.0, 7.708, 0.0], [0.0, 0.0, 50.4]], "symbols": "F F F F Y Y F F F F Y Y F F F F F F F F Y Y F F F F Y Y F F F F F F F F Y Y F F F F Y Y F F F F F F F F Y Y F F F F Y Y F F F F F F F F Y Y F F F F Y Y F F F F F F F F Y Y F F F F Y Y F F F F Pt Si Pt Pt Si Pt Pt Si Pt Pt Si Pt Pt Si Pt Pt Si Pt Pt Si Pt Pt Si Pt Pt Si Pt Pt Si Pt Pt Si Pt Pt Si Pt Pt Si Pt Pt Si Pt Pt Si Pt Pt Si Pt", "substrate_atoms": 96, "positions_from_the_learned_potential_A": [[1.71, 5.77, 7.58], [1.71, 2.04, 8.12], [3.79, 0.32, 8.35], [6.47, 0.32, 8.35], [1.71, 4.05, 8.92], [1.71, 7.63, 9.02], [3.89, 3.42, 9.14], [6.36, 3.42, 9.14], [3.09, 5.75, 9.7], [0.33, 5.75, 9.7], [5.13, 1.41, 9.69], [5.13, 4.99, 10.32], [2.98, 1.25, 10.54], [0.44, 1.25, 10.53], [5.13, 7.21, 10.93], [1.71, 3.67, 11.11], [5.13, 2.98, 11.48], [1.71, 7.03, 11.81], [3.86, 5.31, 12.15], [6.39, 5.31, 12.15], [1.71, 1.48, 12.41], [1.71, 5.08, 12.92], [3.86, 0.91, 12.96], [6.39, 0.91, 12.96], [2.99, 3.23, 13.32], [0.43, 3.23, 13.32], [5.13, 6.76, 13.39], [5.13, 2.6, 13.84], [2.99, 6.51, 14.17], [0.43, 6.51, 14.17], [5.13, 4.8, 14.56], [1.71, 1.16, 14.71], [5.13, 0.53, 15.17], [1.71, 4.6, 15.32], [3.85, 2.89, 15.72], [6.4, 2.89, 15.72], [1.71, 6.79, 16.04], [1.71, 2.63, 16.49], [3.85, 6.17, 16.56], [6.4, 6.17, 16.56], [2.99, 0.78, 16.91], [0.43, 0.78, 16.91], [5.13, 4.32, 16.98], [5.13, 0.16, 17.43], [2.99, 4.06, 17.75], [0.43, 4.06, 17.75], [5.13, 2.35, 18.15], [1.71, 6.43, 18.3], [5.13, 5.79, 18.76], [1.71, 2.16, 18.91], [3.85, 0.45, 19.3], [6.4, 0.45, 19.3], [1.71, 4.35, 19.63], [1.71, 0.19, 20.08], [3.85, 3.72, 20.15], [6.4, 3.72, 20.15], [2.99, 6.05, 20.5], [0.43, 6.05, 20.5], [5.13, 1.88, 20.57], [5.13, 5.42, 21.02], [2.99, 1.62, 21.34], [0.43, 1.62, 21.34], [5.13, 7.62, 21.73], [1.71, 3.98, 21.89], [5.13, 3.35, 22.34], [1.71, 7.42, 22.5], [3.85, 5.71, 22.89], [6.4, 5.71, 22.89], [1.71, 1.91, 23.21], [1.71, 5.45, 23.62], [3.85, 1.3, 23.78], [6.4, 1.3, 23.78], [2.97, 3.61, 24.09], [0.44, 3.61, 24.09], [5.12, 7.15, 24.14], [5.13, 3.03, 24.6], [2.97, 6.9, 24.9], [0.43, 6.89, 24.91], [5.12, 5.2, 25.35], [1.72, 1.53, 25.58], [5.13, 0.82, 26.0], [1.7, 5.02, 26.16], [3.82, 3.24, 26.47], [6.41, 3.24, 26.48], [1.7, 7.24, 26.73], [1.7, 3.09, 27.34], [3.73, 6.52, 27.35], [6.51, 6.52, 27.38], [2.94, 1.13, 27.95], [0.47, 1.13, 27.93], [5.1, 4.62, 27.83], [5.13, 0.5, 28.21], [3.04, 4.24, 28.66], [0.34, 4.25, 28.66], [5.1, 2.58, 28.81], [5.08, 6.28, 29.38], [2.36, 0.67, 42.82], [1.21, 2.6, 42.18], [3.49, 2.6, 41.2], [1.22, 2.6, 39.59], [3.47, 2.6, 38.73], [2.32, 0.67, 37.86], [3.36, 2.6, 36.2], [2.2, 0.67, 35.33], [1.04, 2.59, 34.47], [2.17, 0.67, 32.84], [1.03, 6.45, 31.84], [3.3, 2.6, 31.18], [5.78, 2.6, 42.82], [4.63, 4.53, 42.18], [0.08, 4.52, 41.2], [4.64, 4.52, 39.59], [0.06, 4.52, 38.73], [5.74, 2.6, 37.86], [6.77, 4.52, 36.2], [5.62, 2.6, 35.33], [4.45, 4.52, 34.49], [5.59, 2.6, 32.85], [4.44, 0.68, 31.88], [6.7, 4.52, 31.21], [2.36, 4.53, 42.82], [1.21, 6.45, 42.18], [3.49, 6.45, 41.2], [1.22, 6.45, 39.59], [3.47, 6.45, 38.73], [2.32, 4.52, 37.86], [3.36, 6.45, 36.2], [2.19, 4.52, 35.33], [1.04, 6.46, 34.47], [2.16, 4.53, 32.84], [1.05, 2.61, 31.85], [3.28, 6.46, 31.19], [5.78, 6.45, 42.82], [4.63, 0.67, 42.18], [0.08, 0.67, 41.2], [4.64, 0.67, 39.59], [0.06, 0.67, 38.73], [5.74, 6.45, 37.86], [6.77, 0.67, 36.2], [5.62, 6.45, 35.33], [4.46, 0.67, 34.48], [5.59, 6.45, 32.84], [4.43, 4.52, 31.94], [6.71, 0.68, 31.22]], "relaxed_positions_A": [[1.71, 5.77, 7.58], [1.71, 2.04, 8.12], [3.79, 0.32, 8.35], [6.47, 0.32, 8.35], [1.71, 4.05, 8.92], [1.71, 7.63, 9.02], [3.89, 3.42, 9.14], [6.36, 3.42, 9.14], [3.09, 5.75, 9.7], [0.33, 5.75, 9.7], [5.13, 1.41, 9.69], [5.13, 4.99, 10.32], [2.98, 1.25, 10.54], [0.44, 1.25, 10.53], [5.13, 7.21, 10.93], [1.71, 3.67, 11.11], [5.13, 2.98, 11.48], [1.71, 7.03, 11.81], [3.86, 5.31, 12.15], [6.39, 5.31, 12.15], [1.71, 1.48, 12.41], [1.71, 5.08, 12.92], [3.86, 0.91, 12.96], [6.39, 0.91, 12.96], [2.99, 3.23, 13.32], [0.43, 3.23, 13.32], [5.13, 6.76, 13.39], [5.13, 2.6, 13.84], [2.99, 6.51, 14.17], [0.43, 6.51, 14.17], [5.13, 4.8, 14.56], [1.71, 1.16, 14.71], [5.13, 0.53, 15.17], [1.71, 4.6, 15.32], [3.85, 2.89, 15.72], [6.4, 2.89, 15.72], [1.71, 6.79, 16.04], [1.71, 2.63, 16.49], [3.85, 6.17, 16.56], [6.4, 6.17, 16.56], [2.99, 0.78, 16.91], [0.43, 0.78, 16.91], [5.13, 4.32, 16.98], [5.13, 0.16, 17.43], [2.99, 4.06, 17.75], [0.43, 4.06, 17.75], [5.13, 2.35, 18.15], [1.71, 6.43, 18.3], [5.13, 5.79, 18.76], [1.71, 2.16, 18.91], [3.85, 0.45, 19.3], [6.4, 0.45, 19.3], [1.71, 4.35, 19.63], [1.71, 0.19, 20.08], [3.85, 3.72, 20.15], [6.4, 3.72, 20.15], [2.99, 6.05, 20.5], [0.43, 6.05, 20.5], [5.13, 1.88, 20.57], [5.13, 5.42, 21.02], [2.99, 1.62, 21.34], [0.43, 1.62, 21.34], [5.13, 7.62, 21.73], [1.71, 3.98, 21.89], [5.13, 3.35, 22.34], [1.71, 7.42, 22.5], [3.85, 5.71, 22.89], [6.4, 5.71, 22.89], [1.71, 1.91, 23.21], [1.71, 5.45, 23.66], [3.85, 1.29, 23.76], [6.4, 1.29, 23.75], [2.98, 3.6, 24.07], [0.44, 3.6, 24.07], [5.12, 7.14, 24.15], [5.13, 3.0, 24.62], [2.97, 6.91, 24.89], [0.43, 6.9, 24.9], [5.12, 5.18, 25.32], [1.71, 1.53, 25.55], [5.13, 0.84, 25.97], [1.7, 5.01, 26.11], [3.82, 3.24, 26.44], [6.42, 3.25, 26.45], [1.7, 7.25, 26.73], [1.7, 3.09, 27.33], [3.75, 6.53, 27.3], [6.5, 6.53, 27.35], [2.94, 1.14, 27.89], [0.46, 1.15, 27.87], [5.1, 4.63, 27.81], [5.13, 0.5, 28.21], [3.03, 4.28, 28.59], [0.33, 4.27, 28.62], [5.09, 2.59, 28.75], [5.06, 6.28, 29.34], [2.39, 0.65, 42.81], [1.24, 2.58, 42.17], [3.53, 2.58, 41.2], [1.25, 2.58, 39.58], [3.51, 2.58, 38.72], [2.35, 0.65, 37.86], [3.39, 2.58, 36.19], [2.24, 0.65, 35.31], [1.08, 2.57, 34.44], [2.21, 0.65, 32.81], [1.05, 6.42, 31.86], [3.32, 2.57, 31.19], [5.81, 2.58, 42.81], [4.66, 4.51, 42.17], [0.11, 4.5, 41.2], [4.67, 4.5, 39.58], [0.09, 4.5, 38.72], [5.77, 2.58, 37.86], [6.81, 4.5, 36.19], [5.65, 2.57, 35.31], [4.49, 4.5, 34.47], [5.62, 2.58, 32.82], [4.48, 0.65, 31.88], [6.73, 4.49, 31.19], [2.39, 4.51, 42.81], [1.24, 6.43, 42.17], [3.53, 6.43, 41.2], [1.25, 6.43, 39.58], [3.51, 6.43, 38.72], [2.35, 4.5, 37.86], [3.39, 6.43, 36.19], [2.23, 4.5, 35.3], [1.08, 6.43, 34.45], [2.21, 4.51, 32.8], [1.07, 2.58, 31.88], [3.3, 6.44, 31.17], [5.81, 6.43, 42.81], [4.66, 0.65, 42.17], [0.11, 0.65, 41.2], [4.67, 0.65, 39.58], [0.09, 0.65, 38.72], [5.77, 6.43, 37.86], [6.81, 0.65, 36.19], [5.65, 6.43, 35.31], [4.5, 0.65, 34.44], [5.62, 6.42, 32.81], [4.47, 4.51, 31.92], [6.74, 0.66, 31.23]], "largest_force_eV_per_A": 0.018}, "notes_on_the_results": {"warnings": ["YF₃'s bare levels, and so the dipole, are those of its partly filled plane, and may be far from a real surface's. So may the line-up, where the crystals hardly bond."]}, "run_times": ["structure search with the learned potential PET-MAD and D3 (144 atoms): 384 s on 16 vCPUs (AMD EPYC).", "r²SCAN+rVV10 potentials and edges of a bulk crystal in our DFT code (16 atoms): 5 s on 16 vCPUs (AMD EPYC).", "HSE06 band edges of a bulk crystal in our DFT code (16 atoms): 9 s on 16 vCPUs (Intel Xeon).", "r²SCAN+rVV10 relaxation of a slab in our DFT code, 3 runs (48 to 144 atoms): 30 to 351 s each on 16 vCPUs (AMD EPYC, Intel Xeon).", "r²SCAN+rVV10 single point of a slab in our DFT code, 3 runs (48 to 144 atoms): 63 to 313 s each on 16 vCPUs (AMD EPYC, Intel Xeon)."]}